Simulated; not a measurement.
{"title": "Diffusion of He through Ta₄N₅, as an interstitial", "series": ["He in conducting nitrides, between the sites", "Light impurities in Ta₄N₅, between the sites"], "method": "Plane-wave PAW DFT in VASP 6.6.1, in a neutral periodic cell of the ideal crystal, of fixed size, with no spin–orbit coupling. The supercells have no spin, though PBEsol tested the guest's main structures for a moment. The learned potentials PET-MAD-S 1.6 and PET-OMAD-S 1.0 proposed structures and shaped the optimiser's steps, and give none of the values. r²SCAN relaxed them with quicker settings: a coarse 2×2×2 k-mesh, a smearing of 0.2 eV, a cutoff of 400 eV, and softer PAW datasets, some with fewer semicore shells. Those also gave the guest's force constants, by central differences with the host held still. Its final energies are single points at 500 eV, with the recommended or harder datasets, on a 5×5×5 mesh in the coarse mesh's density (Harris's energy), extrapolated from a smearing of 0.1 eV to none. For those each structure was given any symmetry that it had within 0.1 Å, and stretched to those datasets' lattice, which was relaxed at 800 eV. r²SCAN+rVV10, PBEsol and RPBE gave single points at those structures on the coarse mesh, stretched to each one's own lattice (for r²SCAN+rVV10 only to first order, by the pressure), and take r²SCAN's correction for the mesh and its force constants. Each relaxed its own gases and elements.", "search": "Between them the potentials found 41 forms and tried 158 paths. r²SCAN's runs on those that could matter numbered 61 for single points, 4 for relaxations and 12 for searches for saddles. Each new saddle that converged was followed down to its ends. Twenty random cases were searched again, harder and from another seed but with the same potentials. They gave no path that was over 0.02 eV (1%) lower. The guest may push out a host atom that stays near, but the crystal has no other defect. In a real film, grain boundaries are often much faster than the lattice.", "definitions": "A migration barrier is the highest saddle of the lowest path found on which the guest can travel without end in those directions, over its lowest form. Directions are on the conventional cell's three axes. The diffusivity is a lone interstitial's, from harmonic transition-state theory for each hop found, summed over the crystal's network of them. It counts only the guest's own vibrations, and leaves out the host's, tunnelling, recrossing, expansion, melting and changes of phase. The theory fails where a barrier is under a few kT, and an error of 0.1 eV is 0.75 decades at 400 °C. The activation energy and D₀ are those of the tangent to ln D against 1/kT. The permeability is the interstitials' steady flux times a film's thickness, with 1 bar of each named gas on one side and no guest on the other. It assumes a dilute solution, surfaces in equilibrium with the gases, and that no compound of the guest forms, so under a reactive gas it's only a coefficient, to be scaled down to the guest's real activity. A relaxation volume is the defect's swelling of the crystal at a fixed shape: the rise in the cell's pressure times its volume, over the bulk modulus for an even scaling of the perfect crystal. A free crystal's can differ much where the crystal is anisotropic or its atoms shift under pressure, and a small one even in sign. The strain energy is roughly what the even swelling would release, and hasn't been taken off.", "known_errors": "We found no sound measurement for this sort of guest and host, so these values are unchecked. In tests, a still finer mesh moved barriers by up to 0.04 eV (3%) in eight cases, harder datasets at 600 eV by up to 0.01 eV (1%) in six, and a self-consistent density by as much in five. The fine mesh's own correction can be 0.2 eV (about 10%), so the path that the coarse one chose may not be quite the lowest. The cell's size wasn't tested. Relaxation volumes come from the coarse mesh, and were up to 12% off for five interstitials, and probably about 20% for copper's vacancy, though one doubtful test gave 50%. A hop that seemed to lie well under the highest had only one single point, which can miss its top.", "doubts": ["Some of these results are doubtful; see the notes after them."], "host": {"name": "Ta₄N₅", "structure": "rock salt with ordered vacancies on a fifth of the metal sites", "space_group": "I4/m (87)", "r²SCAN lattice constants, Å": [6.871, 6.871, 4.273], "r²SCAN bulk modulus, under a uniform stretch with no relaxation, GPa": 336, "supercell": "135 sites, about 13 Å or more from their images", "formation energy, eV per atom": {"r²SCAN": -1.24, "r²SCAN+rVV10": -1.31, "PBEsol": -1.26, "RPBE": -0.89}, "r²SCAN mean Bader charges, e": {"Ta": 2.13, "N": -1.7}}, "traps": "In r²SCAN, the Ta vacancy binds this guest by 0.11 eV. Such traps lower the effective diffusivity, but not the steady permeation by interstitials.", "values": {"migration barrier along [0 0 1], eV": {"static": {"r²SCAN": 4.87, "r²SCAN+rVV10": 4.98, "PBEsol": 5.13, "RPBE": 4.74}, "with zero-point energies": {"r²SCAN": 4.88, "r²SCAN+rVV10": 4.99, "PBEsol": 5.14, "RPBE": 4.74}}, "migration barrier in all three dimensions, eV": {"static": {"r²SCAN": 4.98, "r²SCAN+rVV10": 5.1, "PBEsol": 5.22, "RPBE": 4.86}, "with zero-point energies": {"r²SCAN": 5.01, "r²SCAN+rVV10": 5.13, "PBEsol": 5.26, "RPBE": 4.89}}, "agreement": "r²SCAN, r²SCAN+rVV10, PBEsol and RPBE put the lowest static barrier from 4.74 to 5.13 eV, a spread of 8% of r²SCAN's value.", "diffusivity in the fastest direction": {"direction, in r²SCAN at 400 °C": "All lie within 0.2 decades.", "log₁₀ D, with D in m²/s": {"100 °C": {"r²SCAN": -72.1, "r²SCAN+rVV10": -73.7, "PBEsol": -75.6, "RPBE": -70.3}, "400 °C": {"r²SCAN": -42.6, "r²SCAN+rVV10": -43.5, "PBEsol": -44.6, "RPBE": -41.6}, "800 °C": {"r²SCAN": -28.8, "r²SCAN+rVV10": -29.4, "PBEsol": -30.2, "RPBE": -28.3}}, "activation energy at 400 °C, eV": {"r²SCAN": 4.91, "r²SCAN+rVV10": 5.02, "PBEsol": 5.16, "RPBE": 4.77}, "log₁₀ D₀ at 400 °C, with D₀ in m²/s": {"r²SCAN": -5.8, "r²SCAN+rVV10": -5.8, "PBEsol": -6.0, "RPBE": -5.9}}, "diffusivity in the slowest direction": {"direction, in r²SCAN at 400 °C": "All lie within 0.2 decades.", "log₁₀ D, with D in m²/s": {"100 °C": {"r²SCAN": -72.9, "r²SCAN+rVV10": -74.5, "PBEsol": -76.6, "RPBE": -71.3}, "400 °C": {"r²SCAN": -42.7, "r²SCAN+rVV10": -43.6, "PBEsol": -44.9, "RPBE": -41.9}, "800 °C": {"r²SCAN": -28.9, "r²SCAN+rVV10": -29.4, "PBEsol": -30.3, "RPBE": -28.3}}, "activation energy at 400 °C, eV": {"r²SCAN": 5.0, "r²SCAN+rVV10": 5.13, "PBEsol": 5.26, "RPBE": 4.88}, "log₁₀ D₀ at 400 °C, with D₀ in m²/s": {"r²SCAN": -5.3, "r²SCAN+rVV10": -5.3, "PBEsol": -5.6, "RPBE": -5.4}}, "log₁₀ of the permeability in the fastest direction, in atoms m⁻¹ s⁻¹": {"under He": {"100 °C": {"r²SCAN": -66.1, "r²SCAN+rVV10": -66.9, "PBEsol": -70.2, "RPBE": -68.1}, "400 °C": {"r²SCAN": -29.6, "r²SCAN+rVV10": -30.1, "PBEsol": -32.0, "RPBE": -30.7}, "800 °C": {"r²SCAN": -12.5, "r²SCAN+rVV10": -12.9, "PBEsol": -14.2, "RPBE": -13.4}}}}, "the lowest form, in r²SCAN": {"form": "The guest lies 2.14 Å from the nearest site, which is one of N.", "guest's nearest atoms' distances, Å": {"N": [2.2, 2.2, 2.25, 2.25, 2.25, 2.25]}, "guest's Bader charge, e": -0.06, "guest's Bader volume, Å³": 4.8, "quanta of the guest's vibrations, meV": [66, 66, 80], "relaxation volume, Å³": 2.6, "strain energy of the fixed cell, eV": 0.0, "atoms around the guest (x y z from it, Å)": "N 0.00 0.00 2.20; N 0.00 0.00 -2.20; N -2.15 0.65 0.00; N -0.65 -2.15 0.00; N 0.65 2.15 0.00; N 2.15 -0.65 0.00; Ta -0.72 -1.95 2.18; Ta -1.95 0.72 2.18; Ta 1.95 -0.72 2.18; Ta 0.72 1.95 2.18; Ta -0.72 -1.95 -2.18; Ta -1.95 0.72 -2.18; Ta 1.95 -0.72 -2.18; Ta 0.72 1.95 -2.18; Ta -2.73 -1.49 0.00; Ta -1.49 2.73 0.00; Ta 1.49 -2.73 0.00; Ta 2.73 1.49 0.00"}, "the highest saddle for travel along [0 0 1], in r²SCAN": {"on a hop in which": "the guest moves 2.14 Å", "form": "The guest lies 1.46 Å from the nearest site, which is one of N.", "guest's nearest atoms' distances, Å": {"N": [1.82, 1.82], "Ta": [1.92, 1.92]}, "guest's Bader charge, e": -0.09, "guest's Bader volume, Å³": 3.3, "quanta of the guest's vibrations across the path, meV": [83, 145], "relaxation volume, Å³": 9.5, "strain energy of the fixed cell, eV": 0.06, "atoms around the guest (x y z from it, Å)": "N 0.90 -1.58 0.00; N -0.90 1.58 0.00; Ta -1.80 -0.67 0.00; Ta 1.80 0.67 0.00; N 1.27 0.64 2.04; N -1.27 -0.64 -2.04; N 1.27 0.64 -2.04; N -1.27 -0.64 2.04; Ta 0.76 -1.53 2.13; Ta -0.76 1.53 2.13; Ta 0.76 -1.53 -2.13; Ta -0.76 1.53 -2.13"}, "the highest saddle for travel in all three dimensions, in r²SCAN": {"on a hop in which": "the guest moves 3.58 Å", "form": "The guest lies 1.27 Å from the nearest site, which is one of Ta.", "guest's nearest atoms' distances, Å": {"Ta": [1.7, 2.11], "N": [1.73, 1.85, 2.18]}, "guest's Bader charge, e": -0.08, "guest's Bader volume, Å³": 3.2, "quanta of the guest's vibrations across the path, meV": [118, 161], "relaxation volume, Å³": 10.4, "strain energy of the fixed cell, eV": 0.07, "atoms around the guest (x y z from it, Å)": "Ta -0.22 -1.41 0.93; N 0.57 1.42 0.81; N -0.18 -0.96 -1.57; Ta 0.67 1.25 -1.56; N -2.06 -0.25 0.67; Ta -1.50 2.02 0.71; N -1.44 1.74 -1.42; N 1.90 -1.74 0.67; Ta -2.25 -0.35 -1.49; Ta 1.85 -1.51 -1.51; N 2.57 0.43 -1.44; N -0.19 -0.87 2.86; Ta 0.69 1.19 2.87; N -0.87 -3.22 0.73"}, "path": {"about": "These hops can be repeated without end, with any steps between forms that differ by under 0.35 Å, which are taken to have no barrier and aren't listed. Energies here are r²SCAN's with the quicker settings, which can be 0.1 eV or more off, over form A, which is the lowest. A form with no energy wasn't fully relaxed in DFT, and its shape may be a learned potential's. A is in none of these hops, so the barrier includes their forms' height over it, and reaching them from A may cost more.", "forms": {"A": {"energy, eV": 0.0, "form": "The guest lies 2.14 Å from the nearest site, which is one of N.", "guest's nearest atoms' distances, Å": {"N": [2.2, 2.2, 2.25, 2.25, 2.25, 2.25]}}, "B": {"energy, eV": null, "form": "The guest is on a site of Ta, 0.11 Å from its centre. An atom of Ta (3.1 Å from the guest) lies off the sites, or shares one.", "guest's nearest atoms' distances, Å": {"N": [2.21, 2.21, 2.24, 2.25, 2.29, 2.29], "Ta": [2.85]}}, "C": {"energy, eV": 1.61, "form": "The guest lies 2.11 Å from the nearest site, which is one of N. Site with no atom of its own within 0.7 Å: Ta (2.9 Å from the guest). An atom of Ta (4.4 Å from the guest) lies off the sites, or shares one.", "guest's nearest atoms' distances, Å": {"N": [2.2, 2.21, 2.22, 2.23, 2.26, 2.27]}}, "D": {"energy, eV": null, "form": "The guest lies 2.13 Å from the nearest site, which is one of N. Sites with no atom of their own within 0.7 Å: Ta (2.9 Å from the guest), Ta (5.2 Å from the guest). An atom of Ta (4.4 Å from the guest) lies off the sites, or shares one. An atom of Ta (4.4 Å from the guest) lies off the sites, or shares one.", "guest's nearest atoms' distances, Å": {"N": [2.17, 2.22, 2.23, 2.23, 2.25, 2.25]}}, "E": {"energy, eV": null, "form": "The guest lies 2.11 Å from the nearest site, which is one of N. Sites with no atom of their own within 0.7 Å: Ta (2.9 Å from the guest), Ta (5.3 Å from the guest). An atom of Ta (4.3 Å from the guest) lies off the sites, or shares one. An atom of Ta (5.1 Å from the guest) lies off the sites, or shares one.", "guest's nearest atoms' distances, Å": {"N": [2.19, 2.24, 2.25, 2.26, 2.27, 2.27]}}, "F": {"energy, eV": 3.96, "form": "The guest lies 2.06 Å from the nearest site, which is one of N. Sites with no atom of their own within 0.7 Å: Ta (2.9 Å from the guest), Ta (5.2 Å from the guest). An atom of Ta (3.7 Å from the guest) lies off the sites, or shares one. An atom of Ta (5.2 Å from the guest) lies off the sites, or shares one.", "guest's nearest atoms' distances, Å": {"N": [2.23, 2.24, 2.24, 2.26, 2.26, 2.28]}}, "G": {"energy, eV": 1.6, "form": "The guest lies 2.12 Å from the nearest site, which is one of N. Site with no atom of its own within 0.7 Å: Ta (3.0 Å from the guest). An atom of Ta (5.2 Å from the guest) lies off the sites, or shares one.", "guest's nearest atoms' distances, Å": {"N": [2.2, 2.2, 2.23, 2.25, 2.26, 2.27]}}, "H": {"energy, eV": null, "form": "The guest lies 2.04 Å from the nearest site, which is one of N. Sites with no atom of their own within 0.7 Å: Ta (3.1 Å from the guest), Ta (3.2 Å from the guest). An atom of Ta (2.1 Å from the guest) lies off the sites, or shares one. An atom of Ta (5.4 Å from the guest) lies off the sites, or shares one.", "guest's nearest atoms' distances, Å": {"Ta": [2.09], "N": [2.12, 2.15, 2.18, 2.24, 2.31, 2.45]}}, "I": {"energy, eV": null, "form": "The guest lies 2.14 Å from the nearest site, which is one of N. Site with no atom of its own within 0.7 Å: Ta (3.1 Å from the guest). An atom of Ta (5.2 Å from the guest) lies off the sites, or shares one.", "guest's nearest atoms' distances, Å": {"N": [2.21, 2.22, 2.24, 2.27, 2.27, 2.29]}}}, "hops": [{"from": "B", "to": "C", "top, eV": null, "note": "No saddle was shown to join these forms. The path is a learned potential's or a straight one, which DFT checked only by single points."}, {"from": "C", "to": "D", "in which": "an atom of Ta moves 1.63 Å", "top, eV": 4.29}, {"from": "D", "to": "E", "in which": "an atom of Ta moves 1.75 Å", "top, eV": 4.75}, {"from": "E", "to": "F", "in which": "an atom of Ta moves 1.75 Å", "top, eV": 4.65}, {"from": "F", "to": "G", "in which": "an atom of Ta moves 1.64 Å", "top, eV": 4.23}, {"from": "G", "to": "H", "in which": "an atom of Ta moves 1.67 Å", "top, eV": 4.69}, {"from": "H", "to": "I", "in which": "an atom of Ta moves 1.57 Å", "top, eV": 4.58}, {"from": "I", "to": "B", "top, eV": null, "note": "No saddle was shown to join these forms. The path is a learned potential's or a straight one, which DFT checked only by single points."}]}, "notes_on_the_results": {"doubts": ["So high a barrier has many rival paths, and may be too high."]}, "run_times": ["a perfect crystal, relaxed in r²SCAN in VASP, 3 runs (1 to 9 atoms): 60 to 4,619 s each on 32 vCPUs (AMD EPYC).", "a perfect crystal, relaxed in PBEsol in VASP, 2 runs (1 to 9 atoms): 65 to 3,890 s each on 32 vCPUs (AMD EPYC, Intel Xeon).", "a perfect crystal, relaxed in RPBE in VASP, 2 runs (1 to 9 atoms): 53 to 4,510 s each on 32 vCPUs (AMD EPYC).", "a perfect crystal, relaxed in r²SCAN+rVV10 in VASP, 2 runs (1 to 9 atoms): 73 to 2,811 s each on 32 vCPUs (AMD EPYC).", "a reference gas, relaxed in r²SCAN in VASP, with its vibrations, 2 runs (1 to 2 atoms): 48 to 351 s each on 16 vCPUs (AMD EPYC).", "a reference gas, relaxed in PBEsol in VASP, with its vibrations, 2 runs (1 to 2 atoms): 33 to 131 s each on 16 vCPUs (AMD EPYC).", "a reference gas, relaxed in RPBE in VASP, with its vibrations, 2 runs (1 to 2 atoms): 43 to 185 s each on 16 vCPUs (AMD EPYC).", "a reference gas, relaxed in r²SCAN+rVV10 in VASP, with its vibrations, 2 runs (1 to 2 atoms): 65 to 1,448 s each on 16 vCPUs (AMD EPYC).", "single points in r²SCAN and r²SCAN+rVV10 in VASP, with Bader charges by critic2, and r²SCAN's levels on the fine mesh, 8 runs (135 to 136 atoms): 3,514 to 12,699 s each on 32 vCPUs (AMD EPYC, Intel Xeon).", "a PBEsol single point in VASP, on the coarse mesh, 8 runs (135 to 136 atoms): 781 to 1,878 s each on 16 vCPUs (AMD EPYC, Intel Xeon).", "a RPBE single point in VASP, on the coarse mesh, 8 runs (135 to 136 atoms): 961 to 1,414 s each on 16 vCPUs (AMD EPYC, Intel Xeon).", "a search for forms and paths with the learned potential PET-MAD-S 1.6, which only proposes structures (136 atoms): 1,278 s on 8 vCPUs (Intel Xeon).", "a search for forms and paths with the learned potential PET-OMAD-S 1.0, which only proposes structures (136 atoms): 890 s on 8 vCPUs (Intel Xeon).", "the choice of the next runs, with any further paths from the learned potential PET-MAD-S 1.6, 11 runs: 2 to 719 s each on 4 vCPUs (AMD EPYC, Intel Xeon).", "a r²SCAN single point in VASP, to screen a proposed structure, 61 runs (136 atoms): 601 to 1,615 s each on 16 vCPUs (AMD EPYC, Intel Xeon).", "a r²SCAN relaxation in VASP, with the guest's force constants, 4 runs (136 atoms): 3,310 to 5,527 s each on 32 vCPUs (AMD EPYC).", "a r²SCAN search for a saddle in VASP, with the guest's force constants and a descent to its ends, 10 runs (136 atoms): 2,804 to 15,205 s each on 32 vCPUs (AMD EPYC, Intel Xeon).", "a r²SCAN search for a saddle in VASP, from an elastic band, with the guest's force constants and a descent to its ends, 2 runs (136 atoms): 11,704 to 21,322 s each on 32 vCPUs (AMD EPYC, Intel Xeon).", "PBEsol single points in VASP, with and without spin, 2 runs (136 atoms): 1,755 to 2,048 s each on 16 vCPUs (AMD EPYC, Intel Xeon)."]}